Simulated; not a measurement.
{"material": "Fm-3m CdF₂(110) on Pn-3m SiC₂N₄(110)", "family": "junctions of semiconductors and insulators", "design": {"substrate": "SiC2N4", "film": "CdF2", "fit": 1}, "method": "Our DFT code. r²SCAN+rVV10 with PAW at 480 eV and a dipole correction, on two stoichiometric slabs that meet at one interface, in vacuum. A metal's slab is about 12 Å thick, and another's about 18 to 22 Å, or less in the densest crystals. The learned potential PET-MAD, with D3, thins the strained film, relaxes each slab's far face, and searches the placings of a few stored endings. It moves a magnetic metal, and some other magnets, only as a whole, and those thin as a usual metal does. For up to three pairs of endings, DFT then relaxes up to 6 Å on each side of the interface, with the rest of the film rigid, and the same atoms of each slab alone. The values are those of the pair with the highest work of separation less the cost of its two cuts, which is the potential's less what the bare slabs gain in DFT. Band edges are the unstrained bulk crystals' in HSE06, plus spin–orbit shifts from r²SCAN in VASP where an element is as heavy as Cu (in a magnet, only with Se, Br, Te or I). They are lined up by the atoms' potentials in each slab's middle, and followed to the interface along any field there. Where a metal's carriers enter r²SCAN's own bands, they are read just behind the relaxed atoms. The crystals were relaxed once beforehand in VASP's r²SCAN+rVV10, and PET-MAD ranked their faces.", "check_against_measurements": {"summary": "The valence offsets were compared with published measurements on 103 pairs, whatever face was measured, and the conduction offsets on 40, many of them derived from measured gaps. They were 0.91 and 0.93 eV off (root mean square). Half of the valence offsets were within 0.38 eV, but 19 missed by over 1 eV, and the worst by 3.9 eV. Sorted afterwards, those with a face that is said to be made neutral by a partly filled plane, or with a warning of a field, did no better than predicting no change, and those with a gap of over 6 eV were about 1.2 eV off. The work and the dipole are unchecked. About a fifth of the library was added after this comparison: most of its magnets, ordered alloys and semimetals, every crystal of over 24 atoms, and those with Pr, Nd or a noble gas.", "properties": {"valence offset": {"bar": "missed, with a mean error in a change of 0.92 eV, against a bar of 0.35 and 1.76 for predicting no change", "least_change_taken_as_resolved": "0.95 eV"}, "conduction offset": {"bar": "missed, with a mean error in a change of 0.70 eV, against a bar of 0.35 and 1.42 for predicting no change", "least_change_taken_as_resolved": "0.95 eV"}}}, "known_limit": "Our DFT code often warns that a k-mesh, which is shifted off Γ, lacks the crystal's symmetry. For 107 bulk crystals with that warning, the HSE06 gaps were within 0.1 eV of VASP's. Its effect on the slabs is untested.", "no_result": "In the learned potential PET-MAD the two crystals' atoms mix at once, so the search found no abrupt interface.", "run_times": ["r²SCAN+rVV10 potentials and edges of a bulk crystal in our DFT code, 2 runs (3 to 14 atoms): 5 to 8 s each on 16 vCPUs (AMD EPYC).", "HSE06 band edges of a bulk crystal in our DFT code, 2 runs (3 to 14 atoms): 5 to 7 s each on 16 vCPUs (AMD EPYC)."]}